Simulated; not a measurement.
{"reaction": "YCl3 + Si2H6 → Y(SiH3)Cl2 + SiH3Cl", "what": "Silylation in the gas: Cl on Y changes places with SiH3 on the Si of Si2H6.", "about": "One reaction of two uncharged molecules in the gas. The first is a precursor for atomic layer or chemical vapour deposition, a fragment of one or the product of its earlier exchanges, and the other a co-reactant, etchant, by-product or radical that it may meet. Such reactions run where doses overlap, and are only analogues of those on a surface. The reaction was listed by rule, so the same pair may react faster in another way, and its molecules may never have been made. Each is taken as a monomer, though some, such as BH3 and many of Al's, dimerise. Formulas show which atoms are joined, and no multiple bonds.", "method": {"program": "PySCF 2.15.1, in Gaussian basis sets with density fitting. Elements beyond Kr have scalar-relativistic core potentials, and lighter ones no relativity.", "search": "The learned potential OrbMol-v2 searched each molecule's shapes, conformers and spins. It sought the path from random guesses with the bonds half made, and by drawing the free molecules together, and followed each saddle down on both sides. Isomers of one complex are taken to interconvert freely.", "structures": "The lowest few forms of each molecule and the lowest path's saddles were relaxed in ωB97X-D3(BJ), in def2-TZVP with def2-SVP on C and H. So were that path's intermediates, and the reactants' complex and the deepest one where the potential binds them by over 34 kJ/mol, in one whole spin. That functional also gave the harmonic vibrations (by finite differences), the dipoles, the Mayer bond orders and the Hirshfeld charges, whose free atoms are spherical, spin-restricted Hartree–Fock ones.", "energies": "Single points on those structures in def2-TZVPD, with no counterpoise correction. ωB97M-V is the main method, and each molecule has the spin that is lowest in it. Open shells are unrestricted, and so is a singlet saddle, pair's complex or molecule with a partly filled d shell, where ωB97X-D3(BJ) finds that lower. Those states were tested for stability only in that functional, from which the others start. The d⁰ molecules of Cr, Ru and Os were tested too, unless a doubt says otherwise, but are taken as open shells only where all four functionals prefer that by 8 kJ/mol or more, since exact exchange favours it. Other singlet molecules are restricted and untested. r²SCAN has no exact exchange, and usually puts barriers too low. Spin–orbit coupling is left out, but for the levels of free O, OH and halogen atoms, which are from separate first-order PBE0 runs in our DFT code.", "CCSD(T)": "On restricted Hartree–Fock orbitals with a frozen core, in def2-TZVPP, plus MP2's change on going to def2-QZVPP. It isn't extrapolated to a complete basis. Transition metals' outer s and p shells, and the d shells of Ga to Br and In to I, are correlated in these valence bases with no counterpoise correction, which overbinds their saddles and complexes (by up to 26 kJ/mol, or 39%, in a few tests in MP2).", "thermal_terms": "Ideal gases at 1 bar, of rigid rotors with unscaled harmonic vibrations, each in one conformer. The entropy of modes under about 100 cm⁻¹ is damped by Grimme's formula. All the methods share these terms.", "rates": "Transition-state theory from the free reactants over each saddle, with Eckart's tunnelling. That is in series with their meeting, as hard spheres 5 Å across, and with the products' parting, by detailed balance with such a meeting (or for a single product, with its falling apart at kT/h). They're forward rates, in the limit of high pressure, with any complex in a steady state. An error of 10 kJ/mol changes one eightfold at 300 °C. The shared entropies' error can be tenfold too, and isn't in the spread."}, "known_errors": ["Against measurements on small molecules, ωB97M-V missed three of our five marks. Its reaction enthalpies are off by 7 kJ/mol on average (8%) in 27 cases with no transition metal, which passed, and by 20 (24%) in 14 with one, which missed. Its 16 rates of abstraction are off threefold on average, which passed. Its 12 other rates are off twentyfold, and their changes between like cases by 106%, which missed. The worst are its only two of transition metals: Ti(NMe2)4 with NH3 is ten million times too slow, for no known reason, and Fe(CO)4 with H2, which changes spin, 20,000 times too fast. Its 20 activation energies are off by 7 kJ/mol (42%), which missed. In that order CCSD(T), which lacks that Ti case, is off by 6%, 16%, elevenfold, eightfold and 21%. Four more cases have no calculated rate. Nearly all the rates are of silanes and germanes, and none is of Mo, W, Ru, Rh or Ir, nor of an exchange between centres, a silylation, an addition to an oxo or a transfer of O.", "In 47 random cases with a rate, most of them small, a separate search from other random starts gave one over ten times higher in 1 (2%), by 300,000 times, and over ten times lower in 2.", "DFT refines only the potential's lowest saddle for a stage, unless that fails. "], "molecules": {"YCl3": {"spin": "singlet", "reacting_bonds": ["Y–Cl 2.43 Å, order 1.02"], "charges_e": ["Y +0.87"], "dipole_D": 0.06, "symmetry_number": 6}, "Si2H6": {"spin": "singlet", "reacting_bonds": ["Si–Si 2.33 Å, order 0.95"], "charges_e": ["Si +0.20"], "dipole_D": 0.0, "symmetry_number": 6}, "Y(SiH3)Cl2": {"spin": "singlet", "reacting_bonds": ["Y–Si 2.86 Å, order 0.88"], "charges_e": ["Y +0.83"], "dipole_D": 0.87, "symmetry_number": 2}, "SiH3Cl": {"spin": "singlet", "reacting_bonds": ["Si–Cl 2.05 Å, order 1.13"], "charges_e": ["Si +0.34"], "dipole_D": 1.34, "symmetry_number": 3}}, "of_which_zero_point_kJ_mol": -1.6, "reaction_entropy_at_298_K_J_mol_K": 25.9, "paths": [{"whole_spin": "singlet", "tries": 240, "path": "The lowest found. A lower one may exist.", "stages": [{"saddle_between": "the reactants' complex and the products' complex, by descents in DFT", "imaginary_mode_cm-1": "157i", "enthalpy_over_the_free_reactants_at_298_K_kJ_mol": {"ωB97M-V": 98.4, "PW6B95-D3(BJ)": 88.8, "PBE0-D3(BJ)": 87.3, "r²SCAN-D4": 93.1, "CCSD(T)": 102.0, "range": "14.7 kJ/mol, 16% of their mean size", "signs": "agree"}, "of_which_zero_point_kJ_mol": 3.2, "entropy_at_298_K_J_mol_K": -155.1, "parting": ["Y–Cl 2.63 Å, order 0.47", "Si–Si 2.72 Å, order 0.51"], "forming": ["Y–Si 2.75 Å, order 0.55", "Si–Cl 2.22 Å, order 0.77"], "other_bonds_between_the_two": ["Y–Si 3.25 Å, order 0.14", "Y–H 2.35 Å, order 0.20"], "charge_on_the_first_reactants_atoms_e": -0.04, "structure_Å": "Y 0.00 0.00 0.00; Cl -0.42 1.96 1.39; Cl 2.01 -1.50 0.78; Cl 0.35 0.23 -2.40; Si 0.60 -2.12 2.38; H -0.12 -3.43 2.42; H -0.07 -0.93 2.97; H 1.77 -2.37 3.27; Si -1.51 -2.20 0.67; H -2.06 -1.10 -0.29; H -2.55 -2.28 1.73; H -1.56 -3.44 -0.17"}], "lowest_complexes_found": [{"what": "the reactants' complex", "enthalpy_over_the_free_reactants_at_298_K_kJ_mol": {"ωB97M-V": -42.8, "PW6B95-D3(BJ)": -49.7, "PBE0-D3(BJ)": -46.0, "r²SCAN-D4": -42.6, "range": "7.1 kJ/mol, 16% of their mean size", "signs": "agree"}, "entropy_at_298_K_J_mol_K": -150.7, "parting": ["Y–Cl 2.46 Å, order 0.93", "Si–Si 2.33 Å, order 0.91"], "forming": ["Y–Si 3.31 Å, order 0.13", "Si–Cl 3.35 Å, order 0.04"], "other_bonds_between_the_two": ["Y–H 2.38 Å, order 0.14", "Y–Si 3.31 Å, order 0.13", "Y–H 2.38 Å, order 0.14"], "charge_on_the_first_reactants_atoms_e": -0.21}]}], "rates": {"°C": [100, 200, 300, 400], "log10_rate_constant_cm3_per_molecule_and_s": {"ωB97M-V": [-28.4, -25.3, -23.3, -21.9], "PW6B95-D3(BJ)": [-27.9, -24.4, -22.5, -21.2], "PBE0-D3(BJ)": [-28.0, -24.3, -22.3, -21.1], "r²SCAN-D4": [-28.7, -24.9, -22.9, -21.5], "CCSD(T)": [-28.9, -25.7, -23.7, -22.2], "range": [1.0, 1.4, 1.4, 1.1]}, "ωB97M-V_log10_chance_per_collision": [-18.9, -15.9, -13.9, -12.6], "ωB97M-V_limited_at_300_°C_by": "a saddle", "ωB97M-V_tunnelling_factor_at_the_highest_saddle": [1.0, 1.0, 1.0, 1.0]}, "run_times": ["search over shapes, conformers and spins, with the learned potential OrbMol-v2, 4 runs (4 to 8 atoms): 12 to 18 s each on 4 vCPUs (AMD EPYC, Intel Xeon).", "ωB97X-D3(BJ) relaxations and vibrations, and single points in four functionals, in PySCF, 3 runs (4 to 7 atoms): 78 to 123 s each on 8 vCPUs (AMD EPYC, Intel Xeon).", "ωB97X-D3(BJ) relaxations and vibrations, and single points in four functionals, in PySCF, 2 runs (5 to 8 atoms): 37 to 60 s each on 4 vCPUs (AMD EPYC).", "search for a reaction's path, with the learned potential OrbMol-v2, 2 runs (12 atoms): 327 to 637 s each on 16 vCPUs (AMD EPYC).", "ωB97X-D3(BJ) saddle search and vibrations, and single points in four functionals, in PySCF (12 atoms): 1,957 s on 8 vCPUs (Intel Xeon).", "ωB97X-D3(BJ) relaxation of a complex, its vibrations, and single points in four functionals, in PySCF (12 atoms): 759 s on 8 vCPUs (AMD EPYC).", "CCSD(T) in a triple-zeta basis, and MP2 in that and a quadruple-zeta one, in PySCF (12 atoms): 1,041 s on 16 vCPUs (AMD EPYC).", "CCSD(T) in a triple-zeta basis, and MP2 in that and a quadruple-zeta one, in PySCF, 2 runs (4 to 7 atoms): 117 to 327 s each on 8 vCPUs (AMD EPYC).", "CCSD(T) in a triple-zeta basis, and MP2 in that and a quadruple-zeta one, in PySCF, 2 runs (5 to 8 atoms): 24 to 59 s each on 4 vCPUs (AMD EPYC)."]}